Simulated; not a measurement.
{"reaction": "Hf(CH3)2Cp2 + Si(OH)(OSiH3)3 → Hf(CH3)Cp2(OH) + Si(CH3)(OSiH3)3", "site": "Si(OH)(OSiH3)3 stands for a lone silanol. The surface is silica.", "what": "Exchange. It breaks Hf–C and Si–O, and makes Hf–O and Si–C.", "abbreviations": {"Cp": "cyclopentadienyl, C5H5"}, "about": "In area-selective deposition, unwanted growth often starts at a few sites or flaws of the surface that should stay bare. This is one first reaction at such a site, of a precursor, a fragment of one, an inhibitor, a co-reactant or a by-product. The second reactant is a small molecule that stands for one site of a surface, and its other groups only cap the bonds that would go on into the solid. It's free in the gas, so it lacks the solid's stiffness, crowding and neighbouring sites, and a cap that bends round and binds can set a value or a trend. Each molecule is taken as a monomer, though some dimerise, as many of Al's do. The entropies and rates are those of two free molecules, so they don't give a chance of sticking to a surface. The reaction was listed by rule, so the same pair may react faster in another way, and its molecules may never have been made. A complex may be held by a cap, and needn't be the lowest. Formulas show which atoms were joined at the start, and no multiple bonds.", "method": {"program": "PySCF 2.15.1, in Gaussian basis sets with density fitting. Elements beyond Kr have scalar-relativistic core potentials, and lighter ones no relativity.", "search": "The learned potential OrbMol-v2 searched each molecule's shapes, conformers and spins. It sought the path from random guesses with the bonds half made, and by drawing the free molecules together, and followed each saddle down on both sides. Isomers of one complex are taken to interconvert freely.", "structures": "The lowest few forms of each molecule and the lowest path's saddles were relaxed in ωB97X-D3(BJ), in def2-TZVP with def2-SVP on C and H. So were that path's intermediates, and the reactants' complex and the deepest one where the potential binds them by over 34 kJ/mol, in one whole spin. That functional also gave the harmonic vibrations (by finite differences), the dipoles, the Mayer bond orders and the Hirshfeld charges, whose free atoms are spherical, spin-restricted Hartree–Fock ones.", "energies": "Single points on those structures in def2-TZVPD, with no counterpoise correction. ωB97M-V is the main method, and each molecule has the spin that is lowest in it. Open shells are unrestricted, and so is a singlet saddle, pair's complex or molecule with a partly filled d shell, where ωB97X-D3(BJ) finds that lower. Those states were tested for stability only in that functional, from which the others start. The d⁰ molecules of Cr, Ru and Os were tested too, unless a doubt says otherwise, but are taken as open shells only where all four functionals prefer that by 8 kJ/mol or more, since exact exchange favours it. Other singlet molecules are restricted and untested. r²SCAN has no exact exchange, and usually puts barriers too low. Spin–orbit coupling is left out, but for the levels of free O, OH and halogen atoms, which are from separate first-order PBE0 runs in our DFT code.", "thermal_terms": "Ideal gases at 1 bar, of rigid rotors with unscaled harmonic vibrations, each in one conformer. The entropy of modes under about 100 cm⁻¹ is damped by Grimme's formula. All the methods share these terms.", "rates": "Transition-state theory from the free reactants over each saddle, with Eckart's tunnelling. That is in series with their meeting, as hard spheres 5 Å across, and with the products' parting, by detailed balance with such a meeting (or for a single product, with its falling apart at kT/h). They're forward rates, in the limit of high pressure, with any complex in a steady state. An error of 10 kJ/mol changes one eightfold at 300 °C. The shared entropies' error can be tenfold too, and isn't in the spread."}, "known_errors": ["Against measurements on small molecules, ωB97M-V missed three of our five marks. Its reaction enthalpies are off by 7 kJ/mol on average (8%) in 27 cases with no transition metal, which passed, and by 20 (24%) in 14 with one, which missed. Its 16 rates of abstraction are off threefold on average, which passed. Its 12 other rates are off twentyfold, and their changes between like cases by 106%, which missed. The worst are its only two of transition metals: Ti(NMe2)4 with NH3 is ten million times too slow, for no known reason, and Fe(CO)4 with H2, which changes spin, 20,000 times too fast. Its 20 activation energies are off by 7 kJ/mol (42%), which missed. In that order CCSD(T), which lacks that Ti case, is off by 6%, 16%, elevenfold, eightfold and 21%. Four more cases have no calculated rate. Nearly all the rates are of silanes and germanes, and none is of Mo, W, Ru, Rh or Ir, nor of an exchange between centres, a silylation, an addition to an oxo or a transfer of O.", "In 47 random cases with a rate, most of them small, a separate search from other random starts gave one over ten times higher in 1 (2%), by 300,000 times, and over ten times lower in 2.", "DFT refines only the potential's lowest saddle for a stage, unless that fails. ", "No site's model was checked against a measurement on a surface. So a small difference between two sites may be chance."], "molecules": {"Hf(CH3)2Cp2": {"spin": "singlet", "reacting_bonds": ["Hf–C 2.25 Å, order 1.07"], "charges_e": ["Hf +0.53"], "dipole_D": 1.9, "symmetry_number": 2}, "Si(OH)(OSiH3)3": {"spin": "singlet", "reacting_bonds": ["Si–O 1.63 Å, order 1.34"], "charges_e": ["Si +0.61"], "dipole_D": 0.85, "symmetry_number": 1}, "Hf(CH3)Cp2(OH)": {"spin": "singlet", "reacting_bonds": ["Hf–O 1.98 Å, order 1.15"], "charges_e": ["Hf +0.56"], "dipole_D": 2.01, "symmetry_number": 1}, "Si(CH3)(OSiH3)3": {"spin": "singlet", "reacting_bonds": ["Si–C 1.84 Å, order 1.22"], "charges_e": ["Si +0.57"], "dipole_D": 0.15, "symmetry_number": 3}}, "reaction_enthalpy_at_298_K_kJ_mol": {"ωB97M-V": -51.9, "PW6B95-D3(BJ)": -54.9, "PBE0-D3(BJ)": -54.0, "r²SCAN-D4": -54.8, "range": "3.0 kJ/mol, 6% of their mean size", "signs": "agree"}, "of_which_zero_point_kJ_mol": 3.2, "reaction_entropy_at_298_K_J_mol_K": -18.4, "ωB97M-V_reaction_free_energy_at_1_bar_kJ_mol": {"100 °C": -45.5, "200 °C": -44.3, "300 °C": -43.2, "400 °C": -42.2}, "paths": [{"whole_spin": "singlet", "tries": 224, "path": "The lowest found. A lower one may exist.", "stages": [{"imaginary_mode_cm-1": "223i", "enthalpy_over_the_free_reactants_at_298_K_kJ_mol": {"ωB97M-V": 46.7, "PW6B95-D3(BJ)": 34.8, "PBE0-D3(BJ)": 50.8, "r²SCAN-D4": 54.8, "range": "20.0 kJ/mol, 43% of their mean size", "signs": "agree"}, "of_which_zero_point_kJ_mol": 17.7, "entropy_at_298_K_J_mol_K": -270.6, "parting": ["Hf–C 2.49 Å, order 0.68", "Si–O 1.68 Å, order 1.00"], "forming": ["Hf–O 2.24 Å, order 0.35", "Si–C 2.41 Å, order 0.35"], "charge_on_the_first_reactants_atoms_e": 0.06, "structure_Å": "Hf 0.00 0.00 0.00; C -1.58 1.50 -1.21; H -0.64 1.74 -1.73; H -2.28 1.44 -2.06; H -1.83 2.40 -0.63; C -0.06 -1.70 1.58; H -0.59 -2.59 1.20; H -0.59 -1.38 2.50; H 0.94 -2.04 1.91; C 1.18 -0.15 -2.19; H 1.54 0.77 -2.64; C 1.90 -1.00 -1.30; H 2.91 -0.85 -0.95; C 1.06 -2.09 -0.97; H 1.32 -2.91 -0.31; C -0.18 -1.92 -1.64; H -1.04 -2.58 -1.57; C -0.09 -0.74 -2.42; H -0.89 -0.33 -3.04; C 0.63 1.07 2.21; H 0.25 0.62 3.12; C 1.84 0.73 1.55; H 2.55 -0.02 1.88; C 1.96 1.56 0.41; H 2.79 1.56 -0.30; C 0.81 2.37 0.33; H 0.60 3.12 -0.44; C -0.02 2.07 1.45; H -0.98 2.52 1.67; O -2.11 -0.38 0.64; H -2.32 -1.12 1.23; Si -3.30 -0.02 -0.48; O -4.41 -1.11 0.18; Si -5.99 -0.87 0.56; H -6.60 -2.20 0.81; H -6.72 -0.20 -0.55; H -6.12 -0.04 1.79; O -4.15 1.35 -0.29; Si -4.60 2.77 -0.96; H -3.81 3.89 -0.38; H -4.40 2.74 -2.43; H -6.03 2.98 -0.66; O -3.21 -0.67 -1.99; Si -3.95 -2.03 -2.53; H -3.54 -2.19 -3.95; H -5.43 -1.92 -2.47; H -3.51 -3.23 -1.77"}], "lowest_complexes_found": [{"what": "the products' complex", "enthalpy_over_the_free_reactants_at_298_K_kJ_mol": {"ωB97M-V": -87.7, "PW6B95-D3(BJ)": -92.0, "PBE0-D3(BJ)": -87.8, "r²SCAN-D4": -86.1, "range": "5.9 kJ/mol, 7% of their mean size", "signs": "agree"}, "entropy_at_298_K_J_mol_K": -214.2, "parting": ["Hf–C 4.29 Å, order 0.00", "Si–O 3.21 Å, order 0.05"], "forming": ["Hf–O 1.99 Å, order 1.03", "Si–C 1.84 Å, order 1.21"], "charge_on_the_first_reactants_atoms_e": 0.21}, {"what": "the reactants' complex", "enthalpy_over_the_free_reactants_at_298_K_kJ_mol": {"ωB97M-V": -30.8, "PW6B95-D3(BJ)": -33.4, "PBE0-D3(BJ)": -32.3, "r²SCAN-D4": -28.1, "range": "5.3 kJ/mol, 17% of their mean size", "signs": "agree"}, "entropy_at_298_K_J_mol_K": -195.8, "parting": ["Hf–C 2.28 Å, order 0.98", "Si–O 1.62 Å, order 1.34"], "forming": ["Hf–O 4.03 Å, order 0.02", "Si–C 4.13 Å, order 0.00"], "charge_on_the_first_reactants_atoms_e": 0.05}]}], "rates": {"°C": [100, 200, 300, 400], "log10_rate_constant_cm3_per_molecule_and_s": {"ωB97M-V": [-27.0, -25.4, -24.3, -23.5], "PW6B95-D3(BJ)": [-25.3, -24.1, -23.2, -22.6], "PBE0-D3(BJ)": [-27.6, -25.8, -24.7, -23.8], "r²SCAN-D4": [-28.1, -26.3, -25.0, -24.1], "range": [2.8, 2.2, 1.8, 1.5]}, "ωB97M-V_log10_chance_per_collision": [-17.3, -15.7, -14.7, -13.9], "ωB97M-V_limited_at_300_°C_by": "a saddle", "ωB97M-V_tunnelling_factor_at_the_highest_saddle": [1.0, 1.0, 1.0, 1.0]}, "run_times": ["search over shapes, conformers and spins, with the learned potential OrbMol-v2, 2 runs (27 to 29 atoms): 193 to 221 s each on 16 vCPUs (AMD EPYC).", "ωB97X-D3(BJ) relaxations and vibrations, and single points in four functionals, in PySCF (29 atoms): 4,411 s on 8 vCPUs (AMD EPYC).", "search over shapes, conformers and spins, with the learned potential OrbMol-v2, 2 runs (18 to 20 atoms): 70 to 109 s each on 4 vCPUs (AMD EPYC).", "ωB97X-D3(BJ) relaxations and vibrations, and single points in four functionals, in PySCF, 3 runs (18 to 27 atoms): 697 to 2,728 s each on 16 vCPUs (AMD EPYC).", "search for a reaction's path, with the learned potential OrbMol-v2 (47 atoms): 4,368 s on 16 vCPUs (AMD EPYC).", "ωB97X-D3(BJ) saddle search and vibrations, and single points in four functionals, in PySCF (47 atoms): 28,127 s on 32 vCPUs (AMD EPYC).", "ωB97X-D3(BJ) relaxation of a complex, its vibrations, and single points in four functionals, in PySCF, 2 runs (47 atoms): 24,924 to 29,203 s each on 32 vCPUs (AMD EPYC, Intel Xeon).", "search for a reaction's path, with the learned potential OrbMol-v2 (47 atoms): 2,833 s on 32 vCPUs (AMD EPYC)."]}